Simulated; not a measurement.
{"formula": "Li2AgP2O7", "space_group": "C2/c", "property": "magnetic ground state among collinear orders", "method": {"name": "r²SCAN", "program": "dft", "known_error": "On insulators without a U in our tests, it told rightly whether a magnet has a net moment or is an antiferromagnet in 124 of 135, missed measured ordered moments by 0.4 μB on average, and gave an order to 9 of 22 that really have none. Its competing phases and elements may have used any of our builds. Put on one zero, their energies agreed within 0.13 meV per atom in nine of ten, but about one magnetic run in fifty ended in another state."}, "notes": ["The moments are spins alone, and a site's is that within a sphere whose radius is about 0.4 of its atom's shortest bond.", "A label such as O2 counts that element's sites, in the structure's order."], "caution": "Some of these results are doubtful; see the notes after them.", "structure": {"cell": {"a": 15.496, "b": 5.063, "c": 8.835, "beta": 115.65}, "sites": [["Li", "8f", 0.1913, 0.1433, 0.0515], ["Ag", "4a", 0, 0, 0], ["P", "8f", 0.1046, 0.3711, 0.3148], ["O", "4e", 0, 0.5087, 0.25], ["O", "8f", 0.1089, 0.1555, 0.4392], ["O", "8f", 0.1105, 0.2527, 0.1596], ["O", "8f", 0.1767, 0.4132, 0.8891]], "relaxed_in": "r²SCAN", "starting_structure": "a guess, made by putting other elements into another crystal's structure, and relaxing or resizing it with learned potentials"}, "values": {"magnetic_order": "antiferromagnetic", "kind_of_order_is_decided_in_this_method": true, "net_moment_μB_per_formula_unit": 0.0, "site_moments_μB": {"Ag": [0.49, -0.49], "O2": [0.08, -0.08], "O3": [0.09, -0.09]}, "list_of_orders": [{"order": "spins opposed in all of the Ag–Ag pairs at 4.42 Å, all at 5.06 Å and half at 7.50 Å", "energy_meV_per_magnetic_atom": -6.8}, {"order": "spins opposed in all of the Ag–Ag pairs at 4.42 Å, none at 5.06 Å and none at 7.50 Å", "energy_meV_per_magnetic_atom": -6.6}, {"order": "the ground state's order (spins opposed in all of the Ag–Ag pairs at 4.42 Å, none at 5.06 Å and all at 7.50 Å)", "energy_meV_per_magnetic_atom": -6.6}, {"order": "spins opposed in half of the Ag–Ag pairs at 4.42 Å, all at 5.06 Å and half at 7.50 Å", "energy_meV_per_magnetic_atom": -3.4}, {"order": "parallel spins", "energy_meV_per_magnetic_atom": 0}]}, "ground_state": {"method": "r²SCAN", "program": "dft", "energy_above_hull_meV_per_atom": 0}, "notes_on_the_results": {"notes": ["By their coarse meshes of k-points, the list's energies can be several meV off.", "Spins are opposed in all of the Ag–Ag pairs at 4.42 Å and in none at 5.06 Å. The spins form alternating (001) layers, 4.0 Å apart.", "This is the lowest state found from nine collinear starts. The list's distances and energies, per Ag, are from rougher runs with fewer k-points, on the structure relaxed from parallel spins. With the full k-points, and relaxed only where that promised a gain, this state lies 6.6 meV per Ag below parallel spins. Relaxing this order promised next to no gain, so its structure is the one to which the parallel start relaxed. The order that is lowest in the list has no final run to set against this one, so the pattern of the opposed spins is in doubt. The list leaves out further states, from −3.4 up.", "Without a U, the gap in r²SCAN of a compound with moments on an open d shell can be several times too narrow."]}}